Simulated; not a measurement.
{"formula": "CsCe2S4", "space_group": "Pnma", "property": "orbital make-up of the electronic states", "method": {"name": "r²SCAN+rVV10, with Löwdin's projections of the states", "program": "our DFT code", "known_error": "In our tests on 61 crystals, our DFT code and VASP agreed within 0.05 eV on a centre and 1 point on a share nine times in ten, but another choice of orbitals often changes a share by 10 to 60% of itself, and typically moves a centre by 0.1 eV, or by 0.3 for an early metal's d and 0.7 for a metal's p."}, "notes": ["Our DFT code projects the states on free atoms' orbitals, made orthogonal by Löwdin's method, and our own script averages over energy, so counts and shares are approximate.", "A shell's centre is the mean energy of the middle 80% of its filled states, over all its element's atoms, and its marks are the means around their 10% and 90% points. Its count includes its share of the bonds, so a formally empty shell has one too.", "Energies are from the Fermi level, and states are counted down to −12 eV, or −17 for Cs 5p, Ce 5d and S 3p. A shell may have gaps between its marks, so its centre is a mean and needn't be a level. Weight in a distant band can pull a mark far out, and the centre too.", "Densities of states are of both spins, and are converged to about 5%, except beside narrow peaks and in dips. Those at the Fermi level are averaged over about 0.1 eV, so beside a steep edge they take in its tail.", "The empty d shell of Cs isn't projected on, though those of Ca, Sr and Ba are. So the other atoms' figures take in part of that weight, and can read up to about a fifth higher than they would beside one of those three.", "Most metals' empty p shells aren't projected on, so their neighbours' counts and shares take in part of that weight.", "The d shell of Ce is wide enough to take in part of the neighbours' states, so its weight in the filled states and at the Fermi level can be too high.", "These states are calculated without spin–orbit coupling, which would split Ce 4f and Cs 5p.", "The remaining notes are on the crystal's structure and ground state.", "r²SCAN leaves the 4f electron of trivalent Ce at the Fermi level, which can make an insulator a metal. A partly filled 4f shell has several states in r²SCAN, and a calculation can end in one that is up to 0.1 eV per atom above the lowest.", "r²SCAN+rVV10 can give a metal moments that are too large, or that the real one lacks, and can choose the wrong order."], "values": {"filled_shells": {"Cs 5p": {"electrons_per_atom": 6.0, "centre_eV": -8.06, "lower_mark_eV": -8.3, "upper_mark_eV": -7.5}, "Ce 5d": {"electrons_per_atom": 1.9, "centre_eV": null, "lower_mark_eV": null, "upper_mark_eV": -1.9}, "Ce 4f": {"electrons_per_atom": 1.1, "centre_eV": -0.88, "lower_mark_eV": -2.2, "upper_mark_eV": 0.0}, "S 3p": {"electrons_per_atom": 4.7, "centre_eV": -2.3, "lower_mark_eV": -3.3, "upper_mark_eV": -1.5}}, "states_at_the_fermi_level_per_eV_per_atom": 1.6, "mean_states_per_eV_per_atom_in_ranges_from_the_fermi_level": {"−1.5 to 0 eV": 0.34, "−0.3 to 0 eV": 0.48, "0 to 0.3 eV": 0.48, "0 to 1.5 eV": 2.25}, "shares_at_the_fermi_level_percent": {"Ce 4f": 99}, "states_at_the_fermi_level_per_eV_per_atom_of_its_element": {"Ce 5d": 0.01, "Ce 4f": 5.54, "S 3p": 0.013}}, "structure": {"cell": {"a": 12.938, "b": 4.188, "c": 14.911}, "sites": [["Cs", "4c", 0.2458, 0.25, 0.1582], ["Ce", "4c", 0.0723, 0.25, 0.3926], ["Ce", "4c", 0.0754, 0.25, 0.8951], ["S", "4c", 0.0646, 0.25, 0.576], ["S", "4c", 0.2894, 0.25, 0.8556], ["S", "4c", 0.3884, 0.25, 0.5134], ["S", "4c", 0.4817, 0.25, 0.2824]], "relaxed_in": "r²SCAN+rVV10", "starting_structure": "a guess, made by putting other elements into another crystal's structure, and relaxing or resizing it with learned potentials"}, "ground_state": {"method": "r²SCAN+rVV10", "program": "our DFT code", "energy_above_hull_meV_per_atom": 16, "magnetic_order": "antiferromagnetic"}, "notes_on_the_results": {"notes": ["Part of Ce 5d lies far down, among the s bands, which pull its lower mark down to −12.0 eV, and can pull its centre too, which comes out at −3.86 eV, so neither is given as a value.", "Within 1.5 eV of the Fermi level the density of states, per eV and atom and averaged over about 0.1 eV, is highest (6.29) at +1.20 eV. It stays above half of that from +1.02 to +1.43 eV. Unaveraged, it is under 0.002, as in a gap or a very light band, from about −0.97 to −0.03 eV.", "The remaining notes are on the crystal's structure and ground state.", "The ground state's Fermi level lies less than 0.1 eV above a gap of about 1.0 eV, with 8 electrons between them for every 56 atoms, and less than 0.1 eV below a gap of about 0.6 eV, with 8 holes between them for every 56 atoms."]}, "run_times": {"this_property": ["Our DFT code, r²SCAN+rVV10 single point with density of states (56 atoms, 75 k-points, 320-point k-mesh for the density of states, spin-polarised): 3.4 h on 16 vCPUs (Intel Xeon)."]}}